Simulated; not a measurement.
{"formula": "Rb4GeBr6", "space_group": "R-3c", "property": "orbital make-up of the electronic states", "method": {"name": "r²SCAN+rVV10, with Löwdin's projections of the states", "program": "our DFT code", "known_error": "In our tests on 61 crystals, our DFT code and VASP agreed within 0.05 eV on a centre and 1 point on a share nine times in ten, but another choice of orbitals often changes a share by 10 to 60% of itself, and typically moves a centre by 0.1 eV, or by 0.3 for an early metal's d and 0.7 for a metal's p."}, "notes": ["Our DFT code projects the states on free atoms' orbitals, made orthogonal by Löwdin's method, and our own script averages over energy, so counts and shares are approximate.", "A shell's centre is the mean energy of the middle 80% of its filled states, over all its element's atoms, and its marks are the means around their 10% and 90% points. Its count includes its share of the bonds, so a formally empty shell has one too.", "Energies are from the valence-band top, and states are counted down to −17 eV. A shell may have gaps between its marks, so its centre is a mean and needn't be a level. Weight in a distant band can pull a mark far out, and the centre too.", "The shares of the highest filled and the lowest empty state are means over any states that are degenerate with them. Those within 0.3 eV can differ, since a flatter band nearby can outweigh that state.", "The rest of the states lies in shells that aren't named, such as most elements' outer s, or in no orbital, as between the atoms. Most metals' empty p shells aren't projected on, so their neighbours' counts and shares take in part of that weight.", "These states are calculated without spin–orbit coupling, which would split Br 4p and Rb 4p.", "The remaining notes are on the crystal's structure and ground state.", "The gap of a halide in r²SCAN+rVV10 is typically 25 to 35% too narrow, by our tests."], "values": {"filled_shells": {"Rb 4p": {"electrons_per_atom": 6.0, "centre_eV": -9.83, "lower_mark_eV": -9.9, "upper_mark_eV": -9.8}, "Ge 4s": {"electrons_per_atom": 1.9, "centre_eV": -5.93, "lower_mark_eV": -8.0, "upper_mark_eV": -0.1}, "Ge 4p": {"electrons_per_atom": 1.6, "centre_eV": null, "lower_mark_eV": null, "upper_mark_eV": -2.6}, "Br 4p": {"electrons_per_atom": 5.6, "centre_eV": -1.68, "lower_mark_eV": -2.9, "upper_mark_eV": -0.9}}, "shares_within_0.3_eV_of_the_valence_band_top_percent": {"Br 4p": 75, "Ge 4s": 23, "the rest": 2}, "shares_within_0.3_eV_of_the_conduction_band_bottom_percent": {"Ge 4p": 62, "Br 4p": 19, "the rest": 19}, "shares_of_the_highest_filled_state_percent": {"Br 4p": 75, "Ge 4s": 24, "the rest": 2}, "shares_of_the_lowest_empty_state_percent": {"Ge 4p": 62, "Br 4p": 17, "the rest": 21}}, "structure": {"cell": {"a": 12.949, "c": 16.217}, "sites": [["Rb", "6a", 0, 0, 0.25], ["Rb", "18e", 0.3787, 0, 0.25], ["Ge", "6b", 0, 0, 0], ["Br", "36f", 0.0311, 0.1923, 0.399]], "relaxed_in": "r²SCAN+rVV10", "starting_structure": "a guess, made by putting other elements into another crystal's structure, and relaxing or resizing it with learned potentials"}, "ground_state": {"method": "r²SCAN+rVV10", "program": "our DFT code", "energy_above_hull_meV_per_atom": 0, "magnetic_order": "none"}, "notes_on_the_results": {"notes": ["Part of Ge 4p lies far down, among the s bands, which pull its lower mark down to −13.0 eV, and can pull its centre too, which comes out at −3.81 eV, so neither is given as a value.", "The highest energy at which Rb 4p holds most of the states is −9.71 eV, and the next band begins 2.50 eV above that."]}, "run_times": {"this_property": ["Our DFT code, r²SCAN+rVV10 single point with density of states (22 atoms, 3×3×3 k-mesh, 6×6×6 k-mesh for the density of states): 89 s on 16 vCPUs (Intel Xeon)."]}}